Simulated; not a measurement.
{"material": "P4/nmm BaHCl(001) on F-43m GaAs(110)", "family": "junctions of semiconductors and insulators", "design": {"substrate": "GaAs", "film": "BaHCl", "fit": 1}, "method": "One abrupt interface between two stoichiometric slabs in vacuum, at 0 K, with the film strained to the substrate. Indices are on the axes of each space group's standard setting. Each crystal was relaxed beforehand in r²SCAN+rVV10 in VASP. The learned potential PET-MAD ranked its faces and endings, and with D3 chose the arrangement, and but for magnetic metals and some other magnets set the film's thinning and inner displacements and each slab's far face, which DFT holds as they are. r²SCAN+rVV10 in our DFT code (PAW, 480 eV, dipole correction) relaxed up to 6 Å on each side of the interface, and the same atoms of each slab alone, for up to three pairs of endings. The values are those of the pair with the highest work of separation less the cost of its two cuts, which is the potential's less what the bare slabs gain in DFT. Band edges are those of the unstrained bulk crystals in HSE06, plus any spin–orbit shift from r²SCAN in VASP, lined up by the atoms' potentials in each slab's middle, and followed to the interface along any field there.", "check_against_measurements": {"summary": "The valence offsets were compared with published measurements on 103 pairs, whatever face was measured, and the conduction offsets on 40, many of them derived from measured gaps. They were 0.91 and 0.93 eV off (root mean square). Half of the valence offsets were within 0.38 eV, but 19 missed by over 1 eV, and the worst by 3.9 eV. Sorted afterwards, those with a face that is said to be made neutral by a partly filled plane, or with a warning of a field, did no better than predicting no change, and those with a gap of over 6 eV were about 1.2 eV off. The work and the dipole are unchecked. About a fifth of the library was added after this comparison: most of its magnets, ordered alloys and semimetals, every crystal of over 24 atoms, and those with Pr, Nd or a noble gas.", "properties": {"valence offset": {"bar": "missed, with a mean error in a change of 0.92 eV, against a bar of 0.35 and 1.76 for predicting no change", "least_change_taken_as_resolved": "0.95 eV"}, "conduction offset": {"bar": "missed, with a mean error in a change of 0.70 eV, against a bar of 0.35 and 1.42 for predicting no change", "least_change_taken_as_resolved": "0.95 eV"}}}, "known_limit": "Our DFT code often warns that a k-mesh, which is shifted off Γ, lacks the crystal's symmetry. For 107 bulk crystals with that warning, the HSE06 gaps were within 0.1 eV of VASP's. Its effect on the slabs is untested.", "warnings": ["Nothing tests how far the two crystals would react in time, or whether this interface could be grown. Other faces, endings or oxygen contents can give very different values."], "substrate": {"formula": "GaAs", "space_group": "F-43m", "lattice_lengths_A": [5.65, 5.65, 5.65], "face": "(110)", "cells_in_the_ending": 1, "outer_planes_before_relaxing": "GaAs, GaAs at 2.0 Å", "on_the_relaxed_bare_face": "each element's outermost atom lies at a depth of 0.0 Å for As and 0.7 Å for Ga", "hse06_gap_eV": 1.31, "r2scan_rvv10_gap_without_spin_orbit_coupling_eV": 1.02, "spin_orbit_coupling_included": true, "bare_ionisation_energy_eV": 5.17, "bare_electron_affinity_eV": 3.86}, "film": {"formula": "BaHCl", "space_group": "P4/nmm", "lattice_lengths_A": [4.369, 4.369, 7.188], "face": "(001)", "cells_in_the_ending": 1, "outer_planes_before_relaxing": "Cl, Ba at 1.0 Å, H₂ at 2.5 Å", "on_the_relaxed_bare_face": "each element's outermost atom lies at a depth of 0.0 Å for Cl, 1.1 Å for Ba and 2.6 Å for H", "note": "The lattice lengths are the unstrained crystal's, and the bare levels the strained film's.", "hse06_gap_eV": 4.43, "r2scan_rvv10_gap_without_spin_orbit_coupling_eV": 3.65, "spin_orbit_coupling_included": true, "bare_ionisation_energy_eV": 6.51, "bare_electron_affinity_eV": 2.08}, "fit": "6 cells of BaHCl(001) on 5 of GaAs(110), with [120] along [1-11], in 112.9 Å² and 228 atoms; the film is strained by +2.2% and −3.6% in the plane and +1.1% along its normal", "values": {"valence_offset_eV": -1.34, "conduction_offset_eV": 1.79, "work_of_separation_J_per_m2": 0.2, "shortest_distance_across_A": 3.34, "interface_dipole_eV": 0.0, "alignment": "straddling (type I), with the lower conduction edge in GaAs and the higher valence edge in GaAs"}, "standard_errors": {}, "definitions": {"valence_offset_eV": "The film's valence edge less the substrate's.", "conduction_offset_eV": "The film's conduction edge less the substrate's.", "work_of_separation_J_per_m2": "The energy to part the interface into two relaxed slabs, with the film still strained.", "shortest_distance_across_A": "The shortest distance between an atom of the substrate and one of the film.", "interface_dipole_eV": "How far joining raises the film's levels against the substrate's, from where a common vacuum level puts them."}, "search": ["the learned potential PET-MAD, with D3's dispersion, relaxed 32 placings, and has a work of separation of 0.25 J/m² for this one", "GaAs ends, before relaxing and in one cell of its face, in GaAs, GaAs at 2.0 Å", "BaHCl ends, before relaxing and in one cell of its face, in Cl, Ba at 1.0 Å, H₂ at 2.5 Å"], "other_endings": [], "bonding": "shortest distance across 3.34 Å (Cl–As, the film's atom first); contacts within 1.17 times their covalent radii and 0.7 Å of both atoms' shortest: Ba–As 0.9 per nm² at 3.88 Å", "structure": {"cell_A": [[-7.99, 5.65, 0.0], [-3.995, -11.299, 0.0], [0.0, 0.0, 60.48]], "symbols": "Ga As Ga As Ga As Ga As Ga As Ga As Ga As Ga As Ga As Ga As Ga As Ga As Ga As Ga As Ga As Ga As Ga As Ga As Ga As Ga As Ga As Ga As Ga As Ga As Ga As Ga As Ga As Ga As Ga As Ga As Ga As Ga As Ga As Ga As Ga As Ga As Ga As Ga As Ga As Ga As Ga As Ga As Ga As Ga As Ga As Ga As Ga As Ga As Ga As Ga As Ga As Ga As Ga As Ga As Ga As Ga As Ga As Ga As Ga As Ga As Cl Ba H H Ba Cl Cl Ba H H Ba Cl Cl Ba H H Ba Cl Cl Ba H H Ba Cl Cl Ba H H Ba Cl Cl Ba H H Ba Cl Cl Ba H H Ba Cl Cl Ba H H Ba Cl Cl Ba H H Ba Cl Cl Ba H H Ba Cl Cl Ba H H Ba Cl Cl Ba H H Ba Cl Cl Ba H H Ba Cl Cl Ba H H Ba Cl Cl Ba H H Ba Cl Cl Ba H H Ba Cl Cl Ba H H Ba Cl Cl Ba H H Ba Cl", "substrate_atoms": 120, "positions_from_the_learned_potential_A": [[-6.0, -3.23, 8.48], [-8.0, -4.42, 7.81], [-7.99, -5.63, 9.96], [-6.0, -1.4, 10.06], [-5.99, -2.84, 12.06], [-7.99, -4.26, 12.03], [-7.99, -5.65, 14.04], [-5.99, -1.41, 14.04], [-5.99, -2.82, 16.04], [-7.99, -4.24, 16.04], [-7.99, -5.65, 18.04], [-5.99, -1.41, 18.04], [-5.99, -2.82, 20.04], [-7.99, -4.24, 20.04], [-7.99, -5.65, 22.03], [-5.99, -1.41, 22.03], [-5.99, -2.82, 24.03], [-7.99, -4.24, 24.03], [-7.99, -5.65, 26.01], [-5.99, -1.44, 26.04], [-5.98, -2.8, 28.09], [-7.98, -4.23, 28.05], [-8.02, -6.08, 29.59], [-5.95, -1.57, 30.24], [-6.0, 2.42, 8.48], [-8.0, 1.23, 7.81], [-7.99, 0.01, 9.96], [-9.99, -7.05, 10.06], [-5.99, 2.81, 12.06], [-7.99, 1.39, 12.03], [-7.99, 0.0, 14.04], [-9.99, -7.06, 14.04], [-5.99, 2.82, 16.04], [-7.99, 1.41, 16.04], [-7.99, 0.0, 18.04], [-5.99, 4.24, 18.04], [-5.99, 2.82, 20.04], [-7.99, 1.41, 20.04], [-7.99, -0.0, 22.03], [-5.99, 4.24, 22.03], [-5.99, 2.82, 24.03], [-7.99, 1.41, 24.03], [-7.99, -0.02, 26.0], [-5.99, 4.24, 26.03], [-6.01, 2.86, 28.06], [-7.98, 1.41, 27.99], [-7.96, -0.37, 29.6], [-6.05, 4.04, 30.24], [-2.0, -3.23, 8.48], [-4.0, -4.42, 7.81], [-4.0, -5.63, 9.96], [-2.0, -1.4, 10.06], [-2.0, -2.84, 12.06], [-4.0, -4.26, 12.03], [-3.99, -5.65, 14.04], [-2.0, -1.41, 14.04], [-2.0, -2.82, 16.04], [-3.99, -4.24, 16.04], [-3.99, -5.65, 18.04], [-2.0, -1.41, 18.04], [-2.0, -2.82, 20.04], [-3.99, -4.24, 20.04], [-3.99, -5.65, 22.03], [-2.0, -1.41, 22.03], [-2.0, -2.82, 24.03], [-3.99, -4.24, 24.03], [-3.99, -5.66, 26.01], [-2.0, -1.44, 26.05], [-1.99, -2.82, 28.1], [-4.0, -4.24, 28.03], [-4.01, -6.04, 29.63], [-2.01, -1.57, 30.24], [-6.0, -8.88, 8.48], [-4.0, 1.23, 7.81], [-4.0, 0.01, 9.96], [-6.0, -7.05, 10.06], [-5.99, -8.49, 12.06], [-4.0, 1.39, 12.03], [-3.99, 0.0, 14.04], [-5.99, -7.06, 14.04], [-5.99, -8.47, 16.04], [-3.99, 1.41, 16.04], [-3.99, 0.0, 18.04], [-5.99, -7.06, 18.04], [-5.99, -8.47, 20.04], [-3.99, 1.41, 20.04], [-3.99, 0.0, 22.03], [-5.99, -7.06, 22.03], [-5.99, -8.47, 24.03], [-3.99, 1.41, 24.03], [-3.99, -0.02, 25.99], [-5.99, -7.07, 26.04], [-6.01, -8.46, 28.08], [-4.01, 1.44, 27.98], [-3.99, -0.36, 29.54], [-6.02, -7.28, 30.26], [-9.99, -3.23, 8.48], [-4.0, -10.07, 7.81], [-4.0, -11.28, 9.96], [-9.99, -1.4, 10.06], [-9.99, -2.84, 12.06], [-4.0, -9.91, 12.03], [0.0, 0.0, 14.04], [-9.99, -1.41, 14.04], [-9.99, -2.82, 16.04], [-3.99, -9.89, 16.04], [0.0, 0.0, 18.04], [-9.99, -1.41, 18.04], [-9.99, -2.82, 20.04], [-3.99, -9.89, 20.04], [0.0, 0.0, 22.03], [-9.99, -1.41, 22.03], [-9.99, -2.82, 24.03], [-3.99, -9.89, 24.03], [-7.99, 5.64, 26.0], [-9.99, -1.44, 26.07], [-9.98, -2.81, 28.13], [-4.0, -9.86, 28.0], [-8.01, 5.26, 29.54], [-9.97, -1.55, 30.29], [-8.05, 4.86, 52.67], [-11.04, -3.62, 51.6], [-10.05, -5.51, 50.08], [-5.06, -10.22, 50.1], [-8.06, 4.85, 48.58], [-11.05, -3.63, 47.56], [-8.05, 4.85, 45.37], [-11.05, -3.62, 44.35], [-10.05, -5.51, 42.83], [-5.05, -10.22, 42.84], [-8.05, 4.85, 41.32], [-11.05, -3.63, 40.3], [-8.05, 4.85, 38.11], [-11.08, -3.63, 37.06], [-10.09, -5.5, 35.63], [-5.06, -10.24, 35.55], [-8.06, 4.81, 33.98], [-11.06, -3.72, 33.13], [-10.05, -0.79, 52.67], [-9.05, 2.03, 51.6], [-8.05, 0.14, 50.08], [-3.06, -4.57, 50.1], [-10.05, -0.8, 48.58], [-9.05, 2.02, 47.56], [-10.05, -0.8, 45.37], [-9.05, 2.03, 44.35], [-8.05, 0.14, 42.83], [-3.06, -4.57, 42.84], [-10.05, -0.8, 41.32], [-9.05, 2.02, 40.3], [-10.05, -0.8, 38.11], [-9.07, 2.03, 37.04], [-8.07, 0.16, 35.63], [-3.05, -4.54, 35.55], [-10.06, -0.83, 34.01], [-8.97, 1.93, 33.12], [-4.05, -2.68, 52.67], [-3.05, 0.15, 51.6], [-2.06, -1.74, 50.08], [-5.06, -0.8, 50.1], [-4.06, -2.68, 48.58], [-3.06, 0.14, 47.56], [-4.05, -2.68, 45.37], [-3.06, 0.14, 44.35], [-2.06, -1.74, 42.83], [-5.05, -0.8, 42.84], [-4.06, -2.68, 41.32], [-3.06, 0.14, 40.3], [-4.05, -2.68, 38.11], [-3.04, 0.14, 37.04], [-2.06, -1.74, 35.52], [-5.02, -0.8, 35.6], [-4.04, -2.64, 33.96], [-3.13, 0.24, 33.11], [-6.05, 1.09, 52.67], [-9.05, -7.39, 51.6], [-4.06, 2.03, 50.08], [-7.05, 2.97, 50.1], [-6.06, 1.09, 48.58], [-9.05, -7.39, 47.56], [-6.05, 1.08, 45.37], [-9.05, -7.39, 44.35], [-4.06, 2.02, 42.83], [-7.05, 2.97, 42.84], [-6.05, 1.08, 41.32], [-9.05, -7.39, 40.3], [-6.05, 1.08, 38.11], [-9.04, -7.4, 37.02], [-4.03, 2.0, 35.62], [-7.08, 2.97, 35.61], [-6.05, 1.1, 34.12], [-8.98, -7.37, 33.46], [-6.05, -8.33, 52.67], [-5.05, -5.5, 51.6], [-4.06, -7.39, 50.08], [-7.05, -6.45, 50.1], [-6.06, -8.33, 48.58], [-5.05, -5.51, 47.56], [-6.05, -8.33, 45.37], [-5.05, -5.51, 44.35], [-4.06, -7.39, 42.83], [-7.05, -6.45, 42.84], [-6.05, -8.33, 41.32], [-5.05, -5.51, 40.3], [-6.05, -8.33, 38.11], [-5.02, -5.5, 37.06], [-4.05, -7.39, 35.56], [-6.98, -6.44, 35.64], [-6.02, -8.3, 34.0], [-5.03, -5.42, 33.12], [-8.05, -4.56, 52.67], [-7.05, -1.74, 51.6], [-6.06, -3.62, 50.08], [-9.05, -2.68, 50.1], [-8.06, -4.56, 48.58], [-7.05, -1.74, 47.56], [-8.05, -4.57, 45.37], [-7.05, -1.74, 44.35], [-6.05, -3.62, 42.83], [-9.05, -2.68, 42.84], [-8.05, -4.57, 41.32], [-7.05, -1.74, 40.3], [-8.05, -4.57, 38.11], [-7.05, -1.73, 37.02], [-6.01, -3.63, 35.62], [-9.11, -2.69, 35.65], [-8.05, -4.55, 34.21], [-7.12, -1.75, 33.45]], "relaxed_positions_A": [[-6.0, -3.23, 8.48], [-8.0, -4.42, 7.81], [-7.99, -5.63, 9.96], [-6.0, -1.4, 10.06], [-5.99, -2.84, 12.06], [-7.99, -4.26, 12.03], [-7.99, -5.65, 14.04], [-5.99, -1.41, 14.04], [-5.99, -2.82, 16.04], [-7.99, -4.24, 16.04], [-7.99, -5.65, 18.04], [-5.99, -1.41, 18.04], [-5.99, -2.82, 20.04], [-7.99, -4.24, 20.04], [-7.99, -5.65, 22.03], [-5.99, -1.41, 22.03], [-5.99, -2.82, 24.03], [-7.99, -4.24, 24.03], [-7.99, -5.65, 26.02], [-5.99, -1.44, 26.04], [-5.97, -2.8, 28.1], [-7.98, -4.22, 28.04], [-8.01, -6.08, 29.59], [-5.95, -1.58, 30.23], [-6.0, 2.42, 8.48], [-8.0, 1.23, 7.81], [-7.99, 0.01, 9.96], [-9.99, -7.05, 10.06], [-5.99, 2.81, 12.06], [-7.99, 1.39, 12.03], [-7.99, 0.0, 14.04], [-9.99, -7.06, 14.04], [-5.99, 2.82, 16.04], [-7.99, 1.41, 16.04], [-7.99, 0.0, 18.04], [-5.99, 4.24, 18.04], [-5.99, 2.82, 20.04], [-7.99, 1.41, 20.04], [-7.99, 0.0, 22.03], [-5.99, 4.24, 22.03], [-5.99, 2.82, 24.03], [-7.99, 1.41, 24.03], [-7.99, -0.02, 26.0], [-5.99, 4.23, 26.02], [-6.01, 2.85, 28.05], [-7.98, 1.41, 27.99], [-7.96, -0.37, 29.62], [-6.04, 4.04, 30.2], [-2.0, -3.23, 8.48], [-4.0, -4.42, 7.81], [-4.0, -5.63, 9.96], [-2.0, -1.4, 10.06], [-2.0, -2.84, 12.06], [-4.0, -4.26, 12.03], [-3.99, -5.65, 14.04], [-2.0, -1.41, 14.04], [-2.0, -2.82, 16.04], [-3.99, -4.24, 16.04], [-3.99, -5.65, 18.04], [-2.0, -1.41, 18.04], [-2.0, -2.82, 20.04], [-3.99, -4.24, 20.04], [-3.99, -5.65, 22.03], [-2.0, -1.41, 22.03], [-2.0, -2.82, 24.03], [-3.99, -4.24, 24.03], [-3.99, -5.66, 26.02], [-2.0, -1.44, 26.05], [-1.99, -2.82, 28.1], [-4.0, -4.24, 28.04], [-4.02, -6.03, 29.69], [-1.99, -1.59, 30.22], [-6.0, -8.88, 8.48], [-4.0, 1.23, 7.81], [-4.0, 0.01, 9.96], [-6.0, -7.05, 10.06], [-5.99, -8.49, 12.06], [-4.0, 1.39, 12.03], [-3.99, 0.0, 14.04], [-5.99, -7.06, 14.04], [-5.99, -8.47, 16.04], [-3.99, 1.41, 16.04], [-3.99, 0.0, 18.04], [-5.99, -7.06, 18.04], [-5.99, -8.47, 20.04], [-3.99, 1.41, 20.04], [-3.99, 0.0, 22.03], [-5.99, -7.06, 22.03], [-5.99, -8.47, 24.03], [-3.99, 1.41, 24.03], [-4.0, -0.02, 26.01], [-5.99, -7.07, 26.04], [-6.02, -8.46, 28.08], [-4.01, 1.43, 27.99], [-3.97, -0.36, 29.6], [-6.02, -7.29, 30.24], [-9.99, -3.23, 8.48], [-4.0, -10.07, 7.81], [-4.0, -11.28, 9.96], [-9.99, -1.4, 10.06], [-9.99, -2.84, 12.06], [-4.0, -9.91, 12.03], [0.0, 0.0, 14.04], [-9.99, -1.41, 14.04], [-9.99, -2.82, 16.04], [-3.99, -9.89, 16.04], [0.0, 0.0, 18.04], [-9.99, -1.41, 18.04], [-9.99, -2.82, 20.04], [-3.99, -9.89, 20.04], [0.0, 0.0, 22.03], [-9.99, -1.41, 22.03], [-9.99, -2.82, 24.03], [-3.99, -9.89, 24.03], [-7.99, 5.64, 26.01], [-9.99, -1.44, 26.06], [-9.98, -2.79, 28.14], [-4.0, -9.85, 28.0], [-8.01, 5.26, 29.54], [-9.96, -1.55, 30.29], [-8.05, 4.86, 52.69], [-11.04, -3.61, 51.62], [-10.05, -5.5, 50.1], [-5.06, -10.21, 50.12], [-8.05, 4.86, 48.6], [-11.04, -3.62, 47.58], [-8.05, 4.86, 45.39], [-11.04, -3.62, 44.37], [-10.05, -5.5, 42.85], [-5.05, -10.21, 42.86], [-8.05, 4.86, 41.34], [-11.04, -3.62, 40.32], [-8.05, 4.86, 38.13], [-11.07, -3.62, 37.13], [-10.08, -5.49, 35.63], [-5.07, -10.23, 35.57], [-8.05, 4.82, 34.09], [-11.08, -3.72, 33.03], [-10.04, -0.79, 52.69], [-9.04, 2.04, 51.62], [-8.05, 0.15, 50.1], [-3.06, -4.56, 50.12], [-10.05, -0.79, 48.6], [-9.05, 2.03, 47.58], [-10.05, -0.79, 45.39], [-9.05, 2.03, 44.37], [-8.05, 0.15, 42.85], [-3.05, -4.56, 42.86], [-10.05, -0.79, 41.34], [-9.05, 2.03, 40.32], [-10.05, -0.79, 38.13], [-9.07, 2.04, 37.13], [-8.08, 0.17, 35.65], [-3.06, -4.54, 35.58], [-10.06, -0.82, 34.1], [-8.96, 1.94, 33.04], [-4.05, -2.67, 52.69], [-3.05, 0.16, 51.62], [-2.06, -1.73, 50.1], [-5.06, -0.79, 50.12], [-4.06, -2.67, 48.6], [-3.05, 0.15, 47.58], [-4.05, -2.68, 45.39], [-3.05, 0.15, 44.37], [-2.06, -1.73, 42.85], [-5.05, -0.79, 42.86], [-4.05, -2.68, 41.34], [-3.05, 0.15, 40.32], [-4.05, -2.68, 38.13], [-3.04, 0.15, 37.13], [-2.07, -1.73, 35.55], [-5.01, -0.8, 35.63], [-4.04, -2.65, 34.05], [-3.19, 0.25, 32.95], [-6.05, 1.1, 52.69], [-9.04, -7.38, 51.62], [-4.06, 2.03, 50.1], [-7.05, 2.97, 50.12], [-6.06, 1.09, 48.6], [-9.05, -7.38, 47.58], [-6.05, 1.09, 45.39], [-9.05, -7.38, 44.37], [-4.05, 2.03, 42.85], [-7.05, 2.97, 42.86], [-6.05, 1.09, 41.34], [-9.05, -7.38, 40.32], [-6.05, 1.09, 38.13], [-9.03, -7.39, 37.09], [-4.01, 2.01, 35.62], [-7.08, 2.98, 35.64], [-6.06, 1.1, 34.18], [-8.98, -7.36, 33.37], [-6.05, -8.32, 52.69], [-5.05, -5.49, 51.62], [-4.06, -7.38, 50.1], [-7.05, -6.44, 50.12], [-6.06, -8.32, 48.6], [-5.05, -5.5, 47.58], [-6.05, -8.33, 45.39], [-5.05, -5.5, 44.37], [-4.05, -7.38, 42.85], [-7.05, -6.44, 42.86], [-6.05, -8.33, 41.34], [-5.05, -5.5, 40.32], [-6.05, -8.33, 38.13], [-5.03, -5.5, 37.13], [-4.06, -7.38, 35.57], [-6.97, -6.43, 35.62], [-6.03, -8.31, 34.05], [-4.96, -5.42, 32.95], [-8.05, -4.55, 52.69], [-7.05, -1.73, 51.62], [-6.05, -3.62, 50.1], [-9.05, -2.68, 50.12], [-8.05, -4.56, 48.6], [-7.05, -1.73, 47.58], [-8.05, -4.56, 45.39], [-7.05, -1.73, 44.37], [-6.05, -3.62, 42.85], [-9.05, -2.68, 42.86], [-8.05, -4.56, 41.34], [-7.05, -1.73, 40.32], [-8.05, -4.56, 38.13], [-7.05, -1.73, 37.09], [-6.0, -3.64, 35.6], [-9.1, -2.69, 35.66], [-8.06, -4.55, 34.2], [-7.12, -1.72, 33.37]], "largest_force_eV_per_A": 0.053}, "run_times": ["structure search with the learned potential PET-MAD and D3 (228 atoms): 360 s on 16 vCPUs (AMD EPYC).", "r²SCAN+rVV10 potentials and edges of a bulk crystal in our DFT code, 2 runs (2 to 6 atoms): 5 to 9 s each on 16 vCPUs (AMD EPYC, Intel Xeon).", "HSE06 band edges of a bulk crystal in our DFT code, 2 runs (2 to 6 atoms): 6 to 11 s each on 16 vCPUs (AMD EPYC, Intel Xeon).", "r²SCAN+rVV10 relaxation of a slab in our DFT code, 3 runs (108 to 228 atoms): 56 to 948 s each on 16 vCPUs (AMD EPYC).", "r²SCAN+rVV10 single point of a slab in our DFT code, 3 runs (108 to 228 atoms): 57 to 328 s each on 16 vCPUs (Intel Xeon)."]}